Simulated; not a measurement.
{"property": "how strain changes a point defect's energies", "host": "silicon", "formula": "Si", "defect": "Au on a site of Si paired with an interstitial Si", "symbol": "Au_Si–Si_i", "method": "Plane-wave PAW DFT, in a supercell of 256 sites with one k-point away from Γ, Gaussian smearing of 0.01 eV and no symmetry, at 0 K and without vibrations, dispersion or spin–orbit coupling. Each charge starts from its own lowest site, structure and spin, which a search of many sites, rebonded shapes and random moves had found in r²SCAN and HSE06, without strain and with an older build. HSE06 relaxed the atoms to 0.005 eV/Å without strain, and to 0.01 at each strain of the series. DD-r²SCAN and r²SCAN each moved the atoms again, without strain. Each method has its own lattice and elastic constants, and its cutoff's middle is 390 eV in HSE06, 450 eV in DD-r²SCAN and 450 eV in r²SCAN. DD-r²SCAN is a dielectric-dependent global hybrid on r²SCAN, whose 8.5% of exact exchange is the inverse of r²SCAN's optical permittivity. G₀W₀ gives only the slope of the host's gap, on r²SCAN's orbitals and lattice and among 6×6×6 k-points, and warned that its gap or screening isn't converged. Each relaxed cell was searched for lower electronic states. A strained one starts from the unstrained structure and magnetic order, so another form may come lower under strain. Dipoles come from the stress less the perfect supercell's, averaged over the defect's own symmetry. Charged formation energies have Kumagai and Oba's correction, with r²SCAN's static permittivity and its slope in the strain. Their dipoles take the band edge's own slope, in place of the program's estimated offset.", "known_error": "Against measurements, and as a share of their mean size, HSE06 missed the volumes of 12 dopants in Si, Ge, GaAs and diamond by 20% on average, the pressure shifts of 16 levels in Si, Ge, GaAs and InP by 19%, and the traceless dipoles of 6 defects in Si and diamond by 26%, with every clear sign right. Most of those levels' shifts are largely the band's own. No other host was checked, and so no oxide or nitride.", "definitions": "Strain and stress are positive in tension. The conventional cell's a lies along x and its b in the plane of x and y, and tensors are listed as xx, yy, zz, yz, xz and xy. The elastic dipole is minus the formation energy's slope in the strain, with the atoms' chemical potentials fixed. The relaxation volume is that energy's slope in the pressure, where 1 Å³ is 6.24 meV/GPa. It's the crystal's change of volume at a fixed number of sites. An atom's listed neighbours are only its nearest, and may leave out bonds that are over about a tenth longer. A charged defect's values depend on where its electrons go, and have the Fermi level tied to the valence band's top unless they name the conduction band. Where a strain splits either edge, dipoles and slopes take its mean, while the series takes the highest valence state and the lowest conduction one. Under biaxial strain the crystal is a film on the named plane with a free face, and under uniaxial stress a bar along the named direction with free sides, both by linear elasticity. Slopes are for the printed orientation under each equivalent plane or direction. The series takes at each sign the one that lowers the energy most, as if the defect could turn.", "notes": ["By the search it can also take the charge +1, at which it wasn't strained.", "At a biaxial strain of +1% in HSE06, the charge -1 may have changed its form, as an atom moved 0.56 Å and its energy is 17 meV lower than the stresses account for.", "At a biaxial strain of +2% in HSE06, the charge -1 may have changed its form, as an atom moved 0.59 Å.", "At a uniaxial strain of +1% in HSE06, the charge -1 may have changed its form, as an atom moved 0.56 Å."], "host_crystal": {"space_group": "Fd-3m", "a_b_c_Å": {"HSE06": [5.439, 5.439, 5.439], "DD-r²SCAN": [5.438, 5.438, 5.438], "r²SCAN": [5.444, 5.444, 5.444]}, "volume_per_atom_Å3": {"HSE06": 20.11, "DD-r²SCAN": 20.1, "r²SCAN": 20.17}, "bulk_modulus_GPa": {"HSE06": 98, "DD-r²SCAN": 99, "r²SCAN": 97}, "elastic_constants_in_HSE06_GPa": {"C11": 169, "C12": 63, "C44": 81}, "band_gap_eV": {"HSE06": 1.14, "DD-r²SCAN": 1.13, "r²SCAN": 0.77}, "gap_under_pressure_meV_per_GPa": {"HSE06": -17.8, "DD-r²SCAN": -17.0, "r²SCAN": -17.7, "G₀W₀": -15.4}, "dipole_to_add_per_unit_charge_for_the_conduction_band_in_HSE06_eV": [-1.7, -1.7, -1.7, 0.0, 0.0, 0.0]}, "states": [{"charge": -1, "net_spin_μB": 0, "structure_in_HSE06": {"point_group_within_0.04_Å": "3m", "in_words": "One Au has 2 Si at 2.29 to 2.31 Å and 3 Si at 2.60 Å, and lies 0.42 Å from a site of Si, which in the perfect crystal has 4 neighbours at a mean 2.35 Å. One Si lies between the sites, with 1 Au at 2.31 Å and 6 Si at 2.51 to 2.64 Å. The host's other largest moves are Si by 0.36 Å.", "nearest_atoms_Å": ["Au -0.67 -0.67 0.67", "Si 0.67 0.67 -0.67", "Si -1.99 -1.99 1.99", "Si -1.80 0.98 -0.98", "Si 0.98 -1.80 -0.98", "Si 0.98 0.98 1.80", "Si 2.36 2.36 0.45", "Si 2.36 -0.45 -2.36", "Si -0.45 2.36 -2.36"]}, "elastic_dipole_eV": {"HSE06": [9.0, 9.0, 9.0, -3.6, -3.6, 3.6], "DD-r²SCAN": [8.7, 8.7, 8.7, -3.5, -3.5, 3.5], "r²SCAN": [8.4, 8.4, 8.4, -3.4, -3.4, 3.4]}, "relaxation_volume_Å3": {"HSE06": 14.7, "DD-r²SCAN": 14.2, "r²SCAN": 14.0}, "relaxation_volume_with_the_Fermi_level_at_the_conduction_band_Å3": {"HSE06": 17.5, "DD-r²SCAN": 16.9, "r²SCAN": 16.8}, "slopes_of_the_formation_energy": {"meV_per_%_of_biaxial_strain": {"(0 0 1), (0 1 0), (1 0 0)": {"HSE06": -113, "DD-r²SCAN": -111, "r²SCAN": -107}}, "meV_per_%_of_strain_under_uniaxial_stress": {"[1 1 0], [1 0 -1], [0 1 -1]": {"HSE06": -92, "DD-r²SCAN": -89, "r²SCAN": -87}, "[1 -1 0], [0 1 1], [1 0 1]": {"HSE06": -14, "DD-r²SCAN": -14, "r²SCAN": -13}}}}], "agreement_of_the_methods": "Each of the defect's volumes and slopes has 3 methods. Of the 5 that aren't close to zero, they agree on every sign, and their range is a median 5% of the largest size.", "series_in_HSE06": {"hydrostatic_pressure": {"volume_change_%": [-1.5, 0.0, 1.5], "pressure_GPa": [1.52, 0.0, -1.42], "band_gap_eV": [1.109, 1.136, 1.162], "charge_-1": {"change_in_formation_energy_meV": [136, 0, -133], "mean_distance_from_Au_to_its_2_nearest_Si_Å": [2.3, 2.303, 2.306], "mean_distance_from_Si_to_its_1_nearest_Au_Å": [2.312, 2.313, 2.314]}}, "biaxial_strain_on_(0 0 1)_unless_another_is_named": {"strain_%": [-2.0, -1.0, 0.0, 1.0, 2.0], "stress_GPa": [-3.92, -1.9, 0.0, 1.8, 3.49], "volume_change_per_unit_strain": 1.26, "band_gap_eV": [0.89, 1.015, 1.136, 0.965, 0.799], "rise_of_the_valence_top_beyond_its_mean_slope_meV": [97, 46, 0, 86, 169], "what_spin–orbit_coupling_would_add_to_that_rise_meV": [0, 0, 0, -14, -16], "charge_-1": {"change_in_formation_energy_meV": [103, 60, 0, -246, -507], "mean_distance_from_Au_to_its_2_nearest_Si_Å": [2.299, 2.301, 2.303, 2.321, 2.325], "mean_distance_from_Si_to_its_1_nearest_Au_Å": [2.313, 2.312, 2.313, 2.336, 2.337]}}, "uniaxial_stress_along_[1 1 0]_unless_another_is_named": {"strain_%": [-1.0, 0.0, 1.0], "stress_GPa": [-1.76, 0.0, 1.7], "volume_change_per_unit_strain": 0.59, "band_gap_eV": [1.027, 1.136, 1.048], "rise_of_the_valence_top_beyond_its_mean_slope_meV": [74, 0, 40], "what_spin–orbit_coupling_would_add_to_that_rise_meV": [-13, 0, -5], "charge_-1": {"direction": ["[1 -1 0]", null, "[1 1 0]"], "change_in_formation_energy_meV": [-64, 0, -172], "mean_distance_from_Au_to_its_2_nearest_Si_Å": [2.304, 2.303, 2.322], "mean_distance_from_Si_to_its_1_nearest_Au_Å": [2.317, 2.313, 2.341]}}}, "run_times": ["HSE06 relaxation and search for lower states of the perfect supercell, in the DFT code (256 atoms): 30 s on one H200.", "HSE06 relaxation and search for lower states, in the DFT code, 2 runs (257 atoms): 43 to 44 s each on one H100.", "HSE06 relaxations and searches for lower states under strain of the perfect supercell, in the DFT code, 2 runs (256 atoms): 59 to 105 s each on one H100.", "HSE06 relaxations and searches for lower states under strain of the perfect supercell, in the DFT code, 2 runs (256 atoms): 61 to 65 s each on one H200.", "HSE06 relaxations and searches for lower states under strain, in the DFT code (257 atoms): 294 s on one H100.", "DD-r²SCAN relaxation and search for lower states of the perfect supercell, in the DFT code (256 atoms): 47 s on one H200.", "DD-r²SCAN relaxation and search for lower states, in the DFT code (257 atoms): 62 s on one H100.", "r²SCAN relaxation and search for lower states of the perfect supercell, in the DFT code (256 atoms): 158 s on 16 vCPUs (AMD EPYC).", "r²SCAN relaxation and search for lower states, in the DFT code (257 atoms): 323 s on 16 vCPUs (AMD EPYC 9755)."]}